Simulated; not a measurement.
{"formula": "Fe3Al9Si", "space_group": "P6_3/mmc", "property": "altermagnetism and spin splitting", "method": {"name": "r²SCAN", "program": "dft", "known_error": "Its classing of a given order agreed with a second analysis for all 137 antiferromagnets in our tests, so it is as sure as the calculated order and structure."}, "notes": ["The remaining notes are on the crystal's structure and ground state.", "r²SCAN can give a metal moments that are too large, or that the real one lacks, and can choose the wrong order."], "values": {"is_altermagnet": false, "largest_spin_moment_within_a_sphere_μB": 1.3}, "structure": {"cell": {"a": 7.417, "c": 7.502}, "sites": [["Fe", "6h", 0.1207, 0.2414, 0.25], ["Al", "6h", 0.4579, 0.9158, 0.25], ["Al", "12k", 0.2004, 0.4008, 0.5634], ["Si", "2a", 0, 0, 0]], "relaxed_in": "r²SCAN", "starting_structure": "a guess, made by putting other elements into another crystal's structure, and relaxing or resizing it with learned potentials"}, "ground_state": {"method": "r²SCAN", "program": "dft", "energy_above_hull_meV_per_atom": 0, "magnetic_order": "antiferromagnetic"}, "notes_on_the_results": {"notes": ["In the calculated order, spins are parallel out to 2.69 Å, and opposed in all of the Fe–Fe pairs at 4.06 Å and in none at 4.73 Å. The real crystal's pattern can be another.", "It isn't an altermagnet, since an inversion takes one spin's atoms to the other's, which makes the two spins' bands the same at every k-point. None of the orders that were searched is one."]}}